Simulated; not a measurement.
{"formula": "Pd3Pt3Ge2", "space_group": "Pmmm", "property": "orbital make-up of the electronic states", "method": {"name": "r²SCAN, with Löwdin's projections of the states", "program": "our DFT code", "known_error": "In our tests on 61 crystals, our DFT code and VASP agreed within 0.05 eV on a centre and 1 point on a share nine times in ten, but another choice of orbitals often changes a share by 10 to 60% of itself, and typically moves a centre by 0.1 eV, or by 0.3 for an early metal's d and 0.7 for a metal's p."}, "notes": ["Our DFT code projects the states on free atoms' orbitals, made orthogonal by Löwdin's method, and our own script averages over energy, so counts and shares are approximate.", "A shell's centre is the mean energy of the middle 80% of its filled states, over all its element's atoms, and its marks are the means around their 10% and 90% points. Its count includes its share of the bonds, so a formally empty shell has one too.", "Energies are from the Fermi level, and states are counted down to −12 eV, or −17 for Ge 4s and Ge 4p. A shell may have gaps between its marks, so its centre is a mean and needn't be a level. Weight in a distant band can pull a mark far out, and the centre too.", "Densities of states are of both spins, and are converged to about 5%, except beside narrow peaks and in dips. Those at the Fermi level are averaged over about 0.1 eV, so beside a steep edge they take in its tail.", "The rest of the states lies in shells that aren't named, such as most elements' outer s, or in no orbital, as between the atoms. Most metals' empty p shells aren't projected on, so their neighbours' counts and shares take in part of that weight.", "These states are calculated without spin–orbit coupling, which would split Pt 5d."], "values": {"filled_shells": {"Pd 4d": {"electrons_per_atom": 9.3, "centre_eV": -3.18, "lower_mark_eV": -5.6, "upper_mark_eV": -1.2}, "Pt 5d": {"electrons_per_atom": 9.0, "centre_eV": -3.46, "lower_mark_eV": -5.9, "upper_mark_eV": -1.2}, "Ge 4s": {"electrons_per_atom": 1.5, "centre_eV": -8.95, "lower_mark_eV": -11.1, "upper_mark_eV": -1.4}, "Ge 4p": {"electrons_per_atom": 2.5, "centre_eV": -5.19, "lower_mark_eV": -7.1, "upper_mark_eV": -2.3}}, "states_at_the_fermi_level_per_eV_per_atom": 0.31, "mean_states_per_eV_per_atom_in_ranges_from_the_fermi_level": {"−1.5 to 0 eV": 0.76, "−0.3 to 0 eV": 0.42, "0 to 0.3 eV": 0.21, "0 to 1.5 eV": 0.46}, "shares_at_the_fermi_level_percent": {"Pt 5d": 44, "Pd 4d": 42, "Ge 4p": 7, "Ge 4s": 1, "the rest": 6}, "states_at_the_fermi_level_per_eV_per_atom_of_its_element": {"Pd 4d": 0.34, "Pt 5d": 0.36, "Ge 4s": 0.011, "Ge 4p": 0.087}}, "structure": {"cell": {"a": 3.91, "b": 3.945, "c": 7.762}, "sites": [["Pd", "1a", 0, 0, 0], ["Pd", "2s", 0.5, 0, 0.2494], ["Pt", "1c", 0, 0, 0.5], ["Pt", "1f", 0.5, 0.5, 0], ["Pt", "1h", 0.5, 0.5, 0.5], ["Ge", "2r", 0, 0.5, 0.2479]], "relaxed_in": "r²SCAN", "starting_structure": "a guess, made by putting other elements into another crystal's structure, and relaxing or resizing it with learned potentials"}, "ground_state": {"method": "r²SCAN", "program": "our DFT code", "energy_above_hull_meV_per_atom": 88, "magnetic_order": "none"}, "notes_on_the_results": {"notes": ["Within 1.5 eV of the Fermi level the density of states, per eV and atom and averaged over about 0.1 eV, is highest (1.54) at the lower end of that range. Within 1.5 eV of the Fermi level it is lowest (0.19) at +0.20 eV."]}, "run_times": {"this_property": ["Our DFT code, r²SCAN single point with density of states (8 atoms, 405 k-points, 2,601-point k-mesh for the density of states): 26 s on 16 vCPUs (AMD EPYC)."]}}